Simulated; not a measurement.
{"formula": "Li2PtH4", "space_group": "I4/mmm", "property": "orbital make-up of the electronic states", "method": {"name": "r²SCAN, with Löwdin's projections of the states", "program": "our DFT code", "known_error": "In our tests on 61 crystals, our DFT code and VASP agreed within 0.05 eV on a centre and 1 point on a share nine times in ten, but another choice of orbitals often changes a share by 10 to 60% of itself, and typically moves a centre by 0.1 eV, or by 0.3 for an early metal's d and 0.7 for a metal's p."}, "notes": ["Our DFT code projects the states on free atoms' orbitals, made orthogonal by Löwdin's method, and our own script averages over energy, so counts and shares are approximate.", "A shell's centre is the mean energy of the middle 80% of its filled states, over all its element's atoms, and its marks are the means around their 10% and 90% points. Its count includes its share of the bonds, so a formally empty shell has one too.", "Energies are from the valence-band top, and states are counted down to −12 eV. A shell may have gaps between its marks, so its centre is a mean and needn't be a level. Weight in a distant band can pull a mark far out, and the centre too.", "The shares of the highest filled and the lowest empty state are means over any states that are degenerate with them. Those within 0.3 eV can differ, since a flatter band nearby can outweigh that state.", "The rest of the states lies in shells that aren't named, such as most elements' outer s, or in no orbital, as between the atoms. Most metals' empty p shells aren't projected on, so their neighbours' counts and shares take in part of that weight.", "These states are calculated without spin–orbit coupling, which would split Pt 5d.", "The remaining notes are on the crystal's structure and ground state.", "The gap in r²SCAN is typically 20 to 30% too narrow, by our tests.", "With spin–orbit coupling a gap in r²SCAN is usually too narrow, so it needn't be nearer the real one than the gap without."], "structure": {"cell": {"a": 4.784, "c": 5.772}, "sites": [["Li", "4d", 0, 0.5, 0.25], ["Pt", "2a", 0, 0, 0], ["H", "8h", 0.2422, 0.2422, 0]], "relaxed_in": "r²SCAN", "starting_structure": "a guess, made by putting other elements into another crystal's structure, and relaxing or resizing it with learned potentials"}, "values": {"filled_shells": {"Pt 5d": {"electrons_per_atom": 9.1, "centre_eV": -1.68, "lower_mark_eV": -5.1, "upper_mark_eV": -0.4}, "H 1s": {"electrons_per_atom": 1.3, "centre_eV": -2.93, "lower_mark_eV": -6.0, "upper_mark_eV": -0.5}}, "shares_within_0.3_eV_of_the_valence_band_top_percent": {"Pt 5d": 59, "H 1s": 24, "the rest": 17}, "shares_within_0.3_eV_of_the_conduction_band_bottom_percent": {"H 1s": 41, "Pt 5d": 25, "the rest": 35}, "shares_of_the_highest_filled_state_percent": {"Pt 5d": 67, "H 1s": 12, "the rest": 21}, "shares_of_the_lowest_empty_state_percent": {"H 1s": 41, "Pt 5d": 26, "the rest": 33}}, "ground_state": {"method": "r²SCAN", "program": "our DFT code", "energy_above_hull_meV_per_atom": 10, "magnetic_order": "none"}, "notes_on_the_results": {"notes": ["The remaining notes are on the crystal's structure and ground state.", "The crystal lies 10 meV per atom above another structure of this formula, one from our own calculations in space group P4/mmm."]}, "run_times": {"this_property": ["Our DFT code, r²SCAN single point with density of states (7 atoms, 8×8×8 k-mesh, 16×16×16 k-mesh for the density of states): 12 s on 4 vCPUs (Intel Xeon)."]}}